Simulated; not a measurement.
{"reaction": "Al(CH3CH(CH3)O)(CH3)2 + Si(OH)(OSiH3)3 → Al(CH3)2(OH) + Si(OSiH3)3(OCH(CH3)2)", "site": "Si(OH)(OSiH3)3 stands for a lone silanol. The surface is silica.", "what": "Exchange. It breaks Al–O and Si–O, and makes Al–O and Si–O.", "abbreviations": {"CH3CH(CH3)O": "isopropoxide"}, "about": "In area-selective deposition, unwanted growth often starts at a few sites or flaws of the surface that should stay bare. This is one first reaction at such a site, of a precursor, a fragment of one, an inhibitor, a co-reactant or a by-product. The second reactant is a small molecule that stands for one site of a surface, and its other groups only cap the bonds that would go on into the solid. It's free in the gas, so it lacks the solid's stiffness, crowding and neighbouring sites, and a cap that bends round and binds can set a value or a trend. Each molecule is taken as a monomer, though some dimerise, as many of Al's do. The entropies and rates are those of two free molecules, so they don't give a chance of sticking to a surface. The reaction was listed by rule, so the same pair may react faster in another way, and its molecules may never have been made. A complex may be held by a cap, and needn't be the lowest. Formulas show which atoms were joined at the start, and no multiple bonds.", "method": {"program": "PySCF 2.15.1, in Gaussian basis sets with density fitting. Elements beyond Kr have scalar-relativistic core potentials, and lighter ones no relativity.", "search": "The learned potential OrbMol-v2 searched each molecule's shapes, conformers and spins. It sought the path from random guesses with the bonds half made, and by drawing the free molecules together, and followed each saddle down on both sides. Isomers of one complex are taken to interconvert freely.", "structures": "The lowest few forms of each molecule and the lowest path's saddles were relaxed in ωB97X-D3(BJ), in def2-TZVP with def2-SVP on C and H. So were that path's intermediates, and the reactants' complex and the deepest one where the potential binds them by over 34 kJ/mol, in one whole spin. That functional also gave the harmonic vibrations (by finite differences), the dipoles, the Mayer bond orders and the Hirshfeld charges, whose free atoms are spherical, spin-restricted Hartree–Fock ones.", "energies": "Single points on those structures in def2-TZVPD, with no counterpoise correction. ωB97M-V is the main method, and each molecule has the spin that is lowest in it. Open shells are unrestricted, and so is a singlet saddle, pair's complex or molecule with a partly filled d shell, where ωB97X-D3(BJ) finds that lower. Those states were tested for stability only in that functional, from which the others start. The d⁰ molecules of Cr, Ru and Os were tested too, unless a doubt says otherwise, but are taken as open shells only where all four functionals prefer that by 8 kJ/mol or more, since exact exchange favours it. Other singlet molecules are restricted and untested. r²SCAN has no exact exchange, and usually puts barriers too low. Spin–orbit coupling is left out, but for the levels of free O, OH and halogen atoms, which are from separate first-order PBE0 runs in our DFT code.", "thermal_terms": "Ideal gases at 1 bar, of rigid rotors with unscaled harmonic vibrations, each in one conformer. The entropy of modes under about 100 cm⁻¹ is damped by Grimme's formula. All the methods share these terms.", "rates": "Transition-state theory from the free reactants over each saddle, with Eckart's tunnelling. That is in series with their meeting, as hard spheres 5 Å across, and with the products' parting, by detailed balance with such a meeting (or for a single product, with its falling apart at kT/h). They're forward rates, in the limit of high pressure, with any complex in a steady state. An error of 10 kJ/mol changes one eightfold at 300 °C. The shared entropies' error can be tenfold too, and isn't in the spread."}, "known_errors": ["Against measurements on small molecules, ωB97M-V missed three of our five marks. Its reaction enthalpies are off by 7 kJ/mol on average (8%) in 27 cases with no transition metal, which passed, and by 20 (24%) in 14 with one, which missed. Its 16 rates of abstraction are off threefold on average, which passed. Its 12 other rates are off twentyfold, and their changes between like cases by 106%, which missed. The worst are its only two of transition metals: Ti(NMe2)4 with NH3 is ten million times too slow, for no known reason, and Fe(CO)4 with H2, which changes spin, 20,000 times too fast. Its 20 activation energies are off by 7 kJ/mol (42%), which missed. In that order CCSD(T), which lacks that Ti case, is off by 6%, 16%, elevenfold, eightfold and 21%. Four more cases have no calculated rate. Nearly all the rates are of silanes and germanes, and none is of Mo, W, Ru, Rh or Ir, nor of an exchange between centres, a silylation, an addition to an oxo or a transfer of O.", "In 47 random cases with a rate, most of them small, a separate search from other random starts gave one over ten times higher in 1 (2%), by 300,000 times, and over ten times lower in 2.", "DFT refines only the potential's lowest saddle for a stage, unless that fails. ", "No site's model was checked against a measurement on a surface. So a small difference between two sites may be chance."], "molecules": {"Al(CH3CH(CH3)O)(CH3)2": {"spin": "singlet", "reacting_bonds": ["Al–O 1.70 Å, order 1.14"], "charges_e": ["Al +0.61"], "dipole_D": 0.99, "symmetry_number": 1}, "Si(OH)(OSiH3)3": {"spin": "singlet", "reacting_bonds": ["Si–O 1.63 Å, order 1.34"], "charges_e": ["Si +0.61"], "dipole_D": 0.85, "symmetry_number": 1}, "Al(CH3)2(OH)": {"spin": "singlet", "reacting_bonds": ["Al–O 1.71 Å, order 1.19"], "charges_e": ["Al +0.62"], "dipole_D": 1.36, "symmetry_number": 1}, "Si(OSiH3)3(OCH(CH3)2)": {"spin": "singlet", "reacting_bonds": ["Si–O 1.62 Å, order 1.22"], "charges_e": ["Si +0.60"], "dipole_D": 1.75, "symmetry_number": 1}}, "reaction_enthalpy_at_298_K_kJ_mol": {"ωB97M-V": -9.0, "PW6B95-D3(BJ)": -8.9, "PBE0-D3(BJ)": -8.0, "r²SCAN-D4": -7.3, "range": "1.7 kJ/mol, 20% of their mean size", "signs": "agree"}, "of_which_zero_point_kJ_mol": 0.9, "reaction_entropy_at_298_K_J_mol_K": -25.0, "ωB97M-V_reaction_free_energy_at_1_bar_kJ_mol": {"100 °C": 0.2, "200 °C": 2.4, "300 °C": 4.6, "400 °C": 6.8}, "paths": [{"whole_spin": "singlet", "tries": 100, "path": "The lowest found. A lower one may exist.", "stages": [{"no_barrier": "On the potential the free reactants can fall together into an intermediate with both the old and the new bonds with no barrier. ωB97X-D3(BJ) single points at 19 places on that approach, from +6 to -131 kJ/mol over those molecules in their lowest spins, show none over 4 kJ/mol, though one between two of them wouldn't show, and that functional and basis tend to bind more than ωB97M-V does."}, {"no_barrier": "On the potential the free products can fall together into an intermediate with both the old and the new bonds with no barrier. ωB97X-D3(BJ) single points at 18 places on that approach, from +5 to -129 kJ/mol over those molecules in their lowest spins, show none over 4 kJ/mol, though one between two of them wouldn't show, and that functional and basis tend to bind more than ωB97M-V does."}], "lowest_complexes_found": [{"what": "an intermediate with both the old and the new bonds", "enthalpy_over_the_free_reactants_at_298_K_kJ_mol": {"ωB97M-V": -116.9, "PW6B95-D3(BJ)": -120.5, "PBE0-D3(BJ)": -114.0, "r²SCAN-D4": -113.1, "range": "7.4 kJ/mol, 6% of their mean size", "signs": "agree"}, "entropy_at_298_K_J_mol_K": -273.2, "parting": ["Al–O 1.88 Å, order 0.54", "Si–O 1.94 Å, order 0.73"], "forming": ["Al–O 1.83 Å, order 0.71", "Si–O 1.73 Å, order 0.81"], "charge_on_the_first_reactants_atoms_e": 0.14}, {"what": "the products' complex", "enthalpy_over_the_free_reactants_at_298_K_kJ_mol": {"ωB97M-V": -111.9, "PW6B95-D3(BJ)": -114.0, "PBE0-D3(BJ)": -105.3, "r²SCAN-D4": -107.0, "range": "8.7 kJ/mol, 8% of their mean size", "signs": "agree"}, "entropy_at_298_K_J_mol_K": -254.4, "parting": ["Al–O 1.95 Å, order 0.46", "Si–O 2.83 Å, order 0.00"], "forming": ["Al–O 1.77 Å, order 0.88", "Si–O 1.68 Å, order 0.94"], "charge_on_the_first_reactants_atoms_e": 0.1}, {"what": "the reactants' complex", "enthalpy_over_the_free_reactants_at_298_K_kJ_mol": {"ωB97M-V": -99.1, "PW6B95-D3(BJ)": -103.7, "PBE0-D3(BJ)": -93.5, "r²SCAN-D4": -94.3, "range": "10.2 kJ/mol, 10% of their mean size", "signs": "agree"}, "entropy_at_298_K_J_mol_K": -247.1, "parting": ["Al–O 1.76 Å, order 0.84", "Si–O 1.69 Å, order 1.01"], "forming": ["Al–O 1.96 Å, order 0.48", "Si–O 2.98 Å, order 0.00"], "charge_on_the_first_reactants_atoms_e": -0.17}]}], "rates": {"no_saddle": "The methods enter only by the reaction's free energy, so their agreement says nothing of the rate's error.", "°C": [100, 200, 300, 400], "log10_rate_constant_cm3_per_molecule_and_s": {"ωB97M-V": [-9.9, -10.0, -10.0, -10.1], "PW6B95-D3(BJ)": [-9.9, -10.0, -10.0, -10.1], "PBE0-D3(BJ)": [-9.9, -10.0, -10.1, -10.1], "r²SCAN-D4": [-10.0, -10.1, -10.1, -10.2], "range": [0.1, 0.1, 0.1, 0.1]}, "ωB97M-V_log10_chance_per_collision": [-0.3, -0.4, -0.5, -0.6], "ωB97M-V_limited_at_300_°C_by": "the products' parting, so this is only a ceiling, and the need to line up can make the real rate far lower"}, "run_times": ["search over shapes, conformers and spins, with the learned potential OrbMol-v2, 3 runs (11 to 20 atoms): 29 to 70 s each on 4 vCPUs (AMD EPYC).", "ωB97X-D3(BJ) relaxations and vibrations, and single points in four functionals, in PySCF (20 atoms): 726 s on 8 vCPUs (AMD EPYC).", "ωB97X-D3(BJ) relaxations and vibrations, and single points in four functionals, in PySCF, 2 runs (18 to 27 atoms): 841 to 3,395 s each on 16 vCPUs (AMD EPYC).", "ωB97X-D3(BJ) relaxations and vibrations, and single points in four functionals, in PySCF (11 atoms): 248 s on 4 vCPUs (AMD EPYC).", "search over shapes, conformers and spins, with the learned potential OrbMol-v2 (27 atoms): 177 s on 16 vCPUs (AMD EPYC).", "search for a reaction's path, with the learned potential OrbMol-v2 (38 atoms): 1,387 s on 16 vCPUs (AMD EPYC).", "ωB97X-D3(BJ) single points along a path, in PySCF, 2 runs (38 atoms): 880 to 1,039 s each on 32 vCPUs (AMD EPYC).", "ωB97X-D3(BJ) relaxation of a complex, its vibrations, and single points in four functionals, in PySCF, 3 runs (38 atoms): 6,831 to 9,948 s each on 32 vCPUs (AMD EPYC, Intel Xeon)."]}